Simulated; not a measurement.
{"material": "amorphous Ge₂₈Si₁₅Se₃₄.₂Te₂₂.₈", "family": "chalcogenide glasses", "design": {"Ge": 28, "As": 0, "Sb": 0, "Si": 15, "Ga": 0, "chalcogens": {"Se": 60, "Te": 40}}, "nominal_atomic_percent": {"Ge": 28, "Si": 15, "Se": 34.2, "Te": 22.8}, "method": "One small cell of this glass, which a learned potential quenched from the melt. r²SCAN-D3 in the DFT code relaxed the atoms without spin, in a cell whose volume the potential had set, and HSE06 was run on the result. A gap lies between a cell's highest filled and lowest empty levels at Γ. The gap without tail states leaves about four orbitals per hundred atoms out of each band. The formation energy is from the elements' crystals, with no correction. The quench is many orders of magnitude faster than any real melt's, and the glass has no hydrogen or pores, so a deposited film may be denser or lighter. This composition may crystallise or unmix when it is really melted. In tests r²SCAN-D3 lowered the potential's resting cells by 20 to 75 meV/atom, so the potential's structures are approximate.", "check_against_measurements": "None of these values has been checked against measurements.", "atoms_in_the_cell": {"Ge": 22, "Se": 27, "Si": 12, "Te": 18}, "shows_crystalline_order": false, "formation_energy_ev_per_atom": -0.136, "r2scan_gap_ev": 0.833, "r2scan_gap_without_tail_states_ev": 1.515, "hse06_gap_ev": 1.136, "hse06_gap_without_tail_states_ev": 1.887, "relaxation": {"converged": true, "steps": 29, "energy_change_ev": -1.801, "largest_force_left_ev_per_angstrom": 0.038}, "structure_from_the_learned_potential": {"cubic_cell_side_angstrom": 13.46, "positions_angstrom": {"Ge": [[2.29, 9.904, 5.641], [1.682, 3.01, 5.076], [1.91, 4.993, 8.472], [2.693, 9.44, 3.098], [10.142, 2.891, 7.266], [11.17, 7.989, 6.211], [1.194, 1.984, 0.734], [1.084, 11.65, 1.833], [12.372, 5.641, 6.401], [4.221, 7.817, 7.834], [11.411, 9.949, 10.08], [2.147, 5.887, 0.585], [11.996, 4.832, 13.236], [9.687, 11.939, 9.89], [9.309, 7.398, 12.931], [10.568, 12.995, 0.394], [3.98, 7.29, 11.253], [3.269, 10.822, 9.515], [11.884, 6.891, 10.156], [12.654, 8.314, 0.732], [12.976, 1.41, 4.955], [6.653, 10.632, 3.091]], "Se": [[7.298, 9.665, 0.839], [7.945, 12.297, 8.209], [6.778, 2.387, 2.481], [4.953, 11.419, 11.127], [1.536, 12.449, 9.293], [2.058, 2.518, 7.524], [8.453, 12.563, 11.933], [3.818, 8.525, 13.363], [7.88, 1.819, 6.087], [11.929, 10.337, 3.372], [1.326, 12.147, 5.319], [10.688, 9.432, 12.421], [5.027, 0.83, 8.394], [5.196, 4.421, 6.955], [11.029, 0.5, 9.845], [13.179, 9.374, 6.85], [10.175, 5.589, 11.382], [7.841, 2.397, 10.051], [3.577, 12.507, 1.202], [4.661, 1.506, 12.531], [8.866, 4.974, 7.578], [0.686, 4.095, 1.673], [0.202, 6.721, 12.508], [3.962, 1.195, 4.837], [8.476, 9.69, 4.58], [4.101, 4.621, 3.164], [7.724, 5.444, 4.332]], "Si": [[4.271, 2.331, 6.876], [7.307, 1.03, 8.262], [4.551, 2.382, 2.949], [9.95, 11.324, 4.085], [9.325, 1.119, 11.213], [6.349, 4.622, 2.726], [7.332, 4.095, 6.17], [3.713, 12.899, 12.327], [12.775, 11.098, 5.395], [3.521, 1.407, 1.066], [1.52, 13.007, 11.505], [5.743, 8.052, 1.098]], "Te": [[10.005, 2.178, 13.358], [4.519, 10.52, 7.174], [0.212, 11.246, 12.739], [11.343, 3.656, 4.852], [12.646, 4.558, 8.856], [5.096, 8.175, 3.556], [0.556, 1.873, 11.68], [1.003, 7.44, 2.817], [3.279, 4.86, 11.613], [6.666, 5.76, 0.475], [10.915, 12.652, 6.081], [10.785, 6.471, 1.605], [9.882, 8.235, 8.6], [1.499, 5.87, 5.844], [6.062, 7.624, 9.794], [13.008, 0.576, 2.24], [8.861, 12.942, 2.522], [2.12, 8.405, 9.704]]}}, "structure_relaxed_by_dft": {"cubic_cell_side_angstrom": 13.46, "positions_angstrom": {"Ge": [[2.515, 9.6, 5.965], [1.544, 3.141, 3.899], [2.153, 5.339, 8.576], [3.051, 9.338, 3.369], [10.173, 2.654, 7.332], [10.829, 7.901, 5.996], [1.009, 1.942, 0.812], [1.06, 11.486, 1.873], [12.224, 5.531, 6.075], [4.765, 8.095, 7.829], [11.456, 9.877, 9.886], [2.143, 5.983, 0.662], [11.918, 4.947, 13.097], [9.713, 11.907, 9.96], [9.085, 7.37, 12.674], [10.503, 12.983, 0.427], [3.999, 7.516, 11.189], [3.409, 11.136, 9.381], [11.881, 6.997, 10.009], [12.423, 8.44, 0.486], [13.422, 1.48, 4.998], [6.669, 10.615, 2.989]], "Se": [[7.29, 9.49, 0.776], [7.81, 12.34, 8.438], [6.388, 2.19, 2.564], [4.873, 11.575, 11.251], [1.598, 12.698, 9.261], [2.093, 2.98, 7.578], [8.513, 12.575, 12.077], [3.708, 8.408, 0.143], [7.886, 1.734, 6.237], [11.819, 10.256, 3.407], [1.343, 11.765, 5.437], [10.686, 9.363, 12.263], [4.933, 1.12, 8.605], [5.313, 4.518, 6.846], [11.108, 0.433, 10.051], [12.991, 8.916, 6.716], [10.302, 5.545, 11.221], [7.901, 2.424, 10.141], [3.448, 12.571, 1.264], [4.578, 1.683, 12.773], [8.998, 4.892, 7.515], [0.445, 4.017, 1.821], [0.294, 6.838, 12.547], [4.225, 1.12, 5.125], [8.282, 9.763, 4.723], [4.231, 4.814, 3.222], [7.965, 5.129, 4.174]], "Si": [[4.213, 2.503, 6.936], [7.217, 1.052, 8.443], [3.985, 2.541, 3.265], [9.884, 11.261, 4.213], [9.377, 1.143, 11.347], [6.401, 4.404, 2.641], [7.449, 4.057, 6.134], [3.618, 13.089, 12.402], [12.767, 10.796, 5.464], [3.325, 1.461, 1.237], [1.451, 13.11, 11.522], [5.763, 7.882, 1.172]], "Te": [[9.868, 2.236, 0.045], [4.738, 10.87, 7.11], [0.381, 11.195, 12.699], [11.329, 3.246, 4.874], [12.826, 4.799, 8.624], [5.35, 7.972, 3.676], [0.402, 1.958, 11.77], [1.09, 7.442, 3.015], [3.186, 4.985, 11.085], [6.646, 5.588, 0.407], [10.937, 12.327, 6.281], [10.572, 6.589, 1.438], [9.77, 8.17, 8.529], [1.366, 5.575, 5.151], [6.314, 7.956, 10.067], [13.044, 0.377, 2.38], [8.813, 12.861, 2.614], [2.42, 8.625, 9.293]]}}, "run_times": ["a learned potential's quench at 0.5 K/ps in LAMMPS, 4 melts to a run, 4 runs (399 to 400 atoms): 6,033 to 6,313 s each on 4 vCPUs (AMD EPYC).", "a learned potential's quench of 6 small cells in LAMMPS (79 atoms): 357 s on 4 vCPUs (AMD EPYC).", "r²SCAN-D3 relaxation, 6 runs (79 to 82 atoms): 88 to 315 s each on 16 vCPUs (AMD EPYC, Intel Xeon).", "r²SCAN-D3 single point, 6 runs (79 to 82 atoms): 8 to 20 s each on 16 vCPUs (AMD EPYC, Intel Xeon).", "HSE06 single point, 6 runs (79 to 82 atoms): 28 to 82 s each on 16 vCPUs (AMD EPYC, Intel Xeon)."]}